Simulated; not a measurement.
{"series": "Thermal ALD from Ni(Me-amd)2 and SiH4", "what_changes": "the film or its face", "about": "These values are gathered from the members' own records, and the series may have further members that aren't given here. A pair of members is compared in the methods that have both. The methods disagree on it if two put it in opposite orders, each by more than any stated margin, and it's otherwise too close to tell if one is within that margin. Signs are counted likewise. A percentage is null where the mean size is within the margin. Agreement between methods doesn't show that they're right.", "quantities": [{"quantity": "the lowest temperature at which the precursor by itself goes on depositing its metal, or a carbide, nitride, oxide or phosphide of it, in K", "methods_and_checks": ["Our own mean-field simulations of thermal ALD on one face of the film, every 25 °C from 50 to 650 °C, with rate constants from plane-wave DFT: rev-vdW-DF2's structures and vibrations, and each functional's single points. Doses are 10 Pa of the precursor for 2 s and 100 Pa of each co-reactant for 10 s. optB88-vdW is close kin to rev-vdW-DF2, and RPBE has no dispersion, which can give a molecule a false barrier to landing. The model has only the film's own surface and buries free carbon only where a quantity says so, so it can miss the decomposition that ends a real window. It assumes that by-products never return, so that an uphill cycle can run, that a dose of Si or B limits itself, and that just one layer of a compound film can react in a cycle, and mixes freely. It also assumes that H and a co-reactant's own species don't crowd the precursor's, though in DFT's layers they do. Many windows rest on that, so a note gives rev-vdW-DF2's value with shared crowding where it differs. Each cycle has its own list of steps, whose choice can change a carbon-bearing precursor's growth hundreds of times, and decide whether there is any. A full layer can jam, since a step's products need their whole size in it, which can give a false lack of growth. Growth can be very sensitive to those sizes: making one residue 7% smaller cut one cycle's a hundredfold, and giving fragments that differ only in H their own sizes, in place of one, moved some onsets by over 200 K, in several functionals alike. Growth counts as the film's where it's near its composition, the precursor doesn't go on depositing with its residues, and no one foreign solid stays favoured, with over one atom a nm² of its foreign elements on the face, through all the doses (in unlimited growth, the precursor's) of the last cycle, or of most of the last ones where they swing. One usually is after some dose, so a real film may be impure. Growth doesn't count as self-limited where a longer dose of the precursor, or of a co-reactant with Al or Zn, was found to raise the deposit steeply, to several layers. All four functionals put every checked deposition from a halide, a carbonyl or RuO4 too far uphill, by about half of its enthalpy's mean size, so a lack of growth, or etching, may be false even where they agree. This model missed our pass mark against published processes (70% of each outcome right, and temperatures within 50 K, better than guessing their median and 75% in order). So did an earlier version, whose cases guided its changes. It ran at its own doses, on flat faces, and is fitted to no case, but wasn't built blind to any. Growth counted, self-limited or not, at any temperature that the paper tried, unless one foreign solid stayed favoured. The figures are rev-vdW-DF2's. Its new cases are too few for a pass. Of 6 processes that grew the metal, it grew it in 3, but all of those are just old cases with one more dose. In 6 that grew an oxide or a nitride, it grew no metal, but nothing else either. For 7 precursors, its temperatures of decomposition were a mean 219 K from the published ones (42% of the absolute temperature; +162 K with its sign), or 120 K (23%; +40 K) if their carbon can become graphite, against 85 K for guessing their median. Many of the published ones are only upper bounds, and one is disputed. On the old cases, which are no test of the changes, it grew the metal in 19 of the 24 that did (RPBE in 4, and rev-vdW-DF2 in 2 if every adsorbate crowds every other), and wrongly in 3 of the 11 that didn't. It was off by 78 K (16%; +58 K) in 18 lowest reported temperatures of growth, against 47 K for guessing, and by 267 K (50%; +255 K) in 8 of decomposition, or 126 K (24%; +37 K) with graphite, against 86 K. Temperatures outside 50 to 650 °C count as those ends, and without graphite 9 of the 15 precursors didn't decompose below 650 °C. Most of the processes that grew the metal burn the ligands of Ru, Rh or Ir, and none confirms the model's growth from a chloride, or of a silicide or an aluminide. The model also missed our pass mark on published processes for Co, Cu, Ni, Pt, W and four nitrides, with no silicide or aluminide among them. They were listed beforehand, but the model was then changed after runs on closely related cycles, and a few weren't calculated. In rev-vdW-DF2 it grew the metal in 13 of 15 that did (7 if every adsorbate crowds every other, and 4 in RPBE), though two of those were only a Cu precursor's own decomposition. The count stayed at 13 until more of nitrogen's steps were added, which made it 14, but that came after these results had been seen, so the gain is no test. It grew the metal in just 2 of 12 more that had been set aside as poorer tests. It grew a conducting nitride in 2 of 10 that did, and only from 450 °C. Of 28 that gave an oxide, another nitride or nothing, it wrongly grew the conductor in 11 (4 with that crowding), and nothing in 14. With O₂ or O₃ as the only co-reactant, all 12 processes of Co, Cu, Ni and W really gave oxides, but it gave the metal in 7. It was off by a mean 122 K (23% of the absolute temperature; +89 K with its sign) in 11 lowest reported temperatures of growth, most of all on the nitrides, against 79 K for guessing their median. In 11 temperatures of decomposition, many only bounds and none on Cu or Ni, it was off by 264 K (51%; +264 K), or 135 K (26%; +84 K) with graphite, against 66 K. Those figures count as 650 °C the 2 that didn't grow below that, and the 7 that didn't decompose (1 with graphite)."], "members": [{"member": "Ni(111)", "note": "No temperature can be given in rev-vdW-DF2, r²SCAN+rVV10, optB88-vdW and RPBE. The precursor's carbon has no sink in the model's main runs, so any that stays shuts the face, and limits the growth by assumption. A lack of deposition by the precursor alone, or a window's upper end, is therefore no sign that it's stable. In the other limit, if its carbon can also become graphite with no barrier, which may be too easy, the precursor alone first goes on depositing at 300 °C in rev-vdW-DF2. Only bare C atoms and chains become graphite, so any other fragments can jam the face, and delay that by over 100 K."}, {"member": "NiSi(010)", "note": "Any metal from the precursor by itself grows at this compound face's rates, though it would soon cover the face, so such growth may be false. As the precursor lands, a ligand already lets go of much of its hold on the metal, so its binding includes that, and its first barriers aren't those of the whole molecule. Whether a search finds such a form is partly chance, and can make similar precursors' binding differ by over 2 eV. The precursor's carbon has no sink in the model's main runs, so any that stays shuts the face, and limits the growth by assumption. A lack of deposition by the precursor alone, or a window's upper end, is therefore no sign that it's stable. In the other limit, if its carbon can also become graphite with no barrier, which may be too easy, the precursor alone first goes on depositing at 175 °C in rev-vdW-DF2. Only bare C atoms and chains become graphite, so any other fragments can jam the face, and delay that by over 100 K. Near or below the simulated amounts of Ni*, DFT's layers rebuild the face or react, so their saturation is unsure, and a real face may go on reacting.", "rev-vdW-DF2": 448.0, "r²SCAN+rVV10": 473.0, "optB88-vdW": 448.0, "RPBE": 423.0}, {"member": "NiSi(111)", "note": "With shared crowding, 448 K. Any metal from the precursor by itself grows at this compound face's rates, though it would soon cover the face, so such growth may be false. As the precursor lands, a ligand already lets go of much of its hold on the metal, so its binding includes that, and its first barriers aren't those of the whole molecule. Whether a search finds such a form is partly chance, and can make similar precursors' binding differ by over 2 eV. The precursor's carbon has no sink in the model's main runs, so any that stays shuts the face, and limits the growth by assumption. A lack of deposition by the precursor alone, or a window's upper end, is therefore no sign that it's stable. In the other limit, if its carbon can also become graphite with no barrier, which may be too easy, the precursor alone first goes on depositing at 150 °C in rev-vdW-DF2. Only bare C atoms and chains become graphite, so any other fragments can jam the face, and delay that by over 100 K. Near or below the simulated amounts of N*, DFT's layers rebuild the face or react, so their saturation is unsure, and a real face may go on reacting.", "rev-vdW-DF2": 423.0, "r²SCAN+rVV10": 423.0, "optB88-vdW": 448.0, "RPBE": 523.0}, {"member": "NiSi₂(111)", "note": "With shared crowding, 748 K. Any metal from the precursor by itself grows at this compound face's rates, though it would soon cover the face, so such growth may be false. As the precursor lands, a ligand already lets go of much of its hold on the metal, so its binding includes that, and its first barriers aren't those of the whole molecule. Whether a search finds such a form is partly chance, and can make similar precursors' binding differ by over 2 eV. The precursor's carbon has no sink in the model's main runs, so any that stays shuts the face, and limits the growth by assumption. A lack of deposition by the precursor alone, or a window's upper end, is therefore no sign that it's stable. In the other limit, if its carbon can also become graphite with no barrier, which may be too easy, the precursor alone first goes on depositing at 325 °C in rev-vdW-DF2. Only bare C atoms and chains become graphite, so any other fragments can jam the face, and delay that by over 100 K. Near or below the simulated amounts of Ni*, DFT's layers rebuild the face or react, so their saturation is unsure, and a real face may go on reacting.", "rev-vdW-DF2": 598.0, "r²SCAN+rVV10": 623.0, "optB88-vdW": 573.0, "RPBE": 673.0}, {"member": "δ-Ni₂Si(100)", "note": "Perhaps lower in rev-vdW-DF2, r²SCAN+rVV10, optB88-vdW and RPBE. Any metal from the precursor by itself grows at this compound face's rates, though it would soon cover the face, so such growth may be false. As the precursor lands, a ligand already lets go of much of its hold on the metal, so its binding includes that, and its first barriers aren't those of the whole molecule. Whether a search finds such a form is partly chance, and can make similar precursors' binding differ by over 2 eV. The precursor's carbon has no sink in the model's main runs, so any that stays shuts the face, and limits the growth by assumption. A lack of deposition by the precursor alone, or a window's upper end, is therefore no sign that it's stable. In the other limit, if its carbon can also become graphite with no barrier, which may be too easy, the precursor alone first goes on depositing at 50 °C in rev-vdW-DF2. Only bare C atoms and chains become graphite, so any other fragments can jam the face, and delay that by over 100 K. In rev-vdW-DF2 the equations couldn't be integrated at some temperatures up to 400 °C, which count as giving no growth.", "rev-vdW-DF2": 323.0, "r²SCAN+rVV10": 323.0, "optB88-vdW": 323.0, "RPBE": 323.0}], "agreement": {"margin": 25.0, "all methods but RPBE": {"on_each_member's_sign": {"agree": 4, "disagree": 0}, "on_each_pair's_order": {"agree": 5, "disagree": 0, "too_close_to_tell": 1}}, "all methods": {"on_each_member's_sign": {"agree": 4, "disagree": 0}, "on_each_pair's_order": {"agree": 5, "disagree": 1}}, "r²SCAN+rVV10 against rev-vdW-DF2": {"on_each_member's_sign": {"agree": 4, "disagree": 0}, "on_each_pair's_order": {"agree": 5, "disagree": 0, "too_close_to_tell": 1}, "mean_difference": 12.5, "mean_absolute_difference_as_percent_of_the_mean_size": 2.8, "mean_absolute_difference_in_changes_between_members_as_percent_of_their_mean_size": 11.8}, "optB88-vdW against rev-vdW-DF2": {"on_each_member's_sign": {"agree": 4, "disagree": 0}, "on_each_pair's_order": {"agree": 5, "disagree": 0, "too_close_to_tell": 1}, "mean_difference": 0.0, "mean_absolute_difference_as_percent_of_the_mean_size": 2.8, "mean_absolute_difference_in_changes_between_members_as_percent_of_their_mean_size": 17.6}, "RPBE against rev-vdW-DF2": {"on_each_member's_sign": {"agree": 4, "disagree": 0}, "on_each_pair's_order": {"agree": 5, "disagree": 0, "too_close_to_tell": 1}, "mean_difference": 37.5, "mean_absolute_difference_as_percent_of_the_mean_size": 11.2, "mean_absolute_difference_in_changes_between_members_as_percent_of_their_mean_size": 52.9}}}, {"quantity": "the lowest temperature at which one dose of the precursor by itself leaves a C atom a nm² in broken ligands, in K", "methods_and_checks": ["Our own mean-field simulations of thermal ALD on one face of the film, every 25 °C from 50 to 650 °C, with rate constants from plane-wave DFT: rev-vdW-DF2's structures and vibrations, and each functional's single points. Doses are 10 Pa of the precursor for 2 s and 100 Pa of each co-reactant for 10 s. optB88-vdW is close kin to rev-vdW-DF2, and RPBE has no dispersion, which can give a molecule a false barrier to landing. The model has only the film's own surface and buries free carbon only where a quantity says so, so it can miss the decomposition that ends a real window. It assumes that by-products never return, so that an uphill cycle can run, that a dose of Si or B limits itself, and that just one layer of a compound film can react in a cycle, and mixes freely. It also assumes that H and a co-reactant's own species don't crowd the precursor's, though in DFT's layers they do. Many windows rest on that, so a note gives rev-vdW-DF2's value with shared crowding where it differs. Each cycle has its own list of steps, whose choice can change a carbon-bearing precursor's growth hundreds of times, and decide whether there is any. A full layer can jam, since a step's products need their whole size in it, which can give a false lack of growth. Growth can be very sensitive to those sizes: making one residue 7% smaller cut one cycle's a hundredfold, and giving fragments that differ only in H their own sizes, in place of one, moved some onsets by over 200 K, in several functionals alike. Growth counts as the film's where it's near its composition, the precursor doesn't go on depositing with its residues, and no one foreign solid stays favoured, with over one atom a nm² of its foreign elements on the face, through all the doses (in unlimited growth, the precursor's) of the last cycle, or of most of the last ones where they swing. One usually is after some dose, so a real film may be impure. Growth doesn't count as self-limited where a longer dose of the precursor, or of a co-reactant with Al or Zn, was found to raise the deposit steeply, to several layers. All four functionals put every checked deposition from a halide, a carbonyl or RuO4 too far uphill, by about half of its enthalpy's mean size, so a lack of growth, or etching, may be false even where they agree. This model missed our pass mark against published processes (70% of each outcome right, and temperatures within 50 K, better than guessing their median and 75% in order). So did an earlier version, whose cases guided its changes. It ran at its own doses, on flat faces, and is fitted to no case, but wasn't built blind to any. Growth counted, self-limited or not, at any temperature that the paper tried, unless one foreign solid stayed favoured. The figures are rev-vdW-DF2's. Its new cases are too few for a pass. Of 6 processes that grew the metal, it grew it in 3, but all of those are just old cases with one more dose. In 6 that grew an oxide or a nitride, it grew no metal, but nothing else either. For 7 precursors, its temperatures of decomposition were a mean 219 K from the published ones (42% of the absolute temperature; +162 K with its sign), or 120 K (23%; +40 K) if their carbon can become graphite, against 85 K for guessing their median. Many of the published ones are only upper bounds, and one is disputed. On the old cases, which are no test of the changes, it grew the metal in 19 of the 24 that did (RPBE in 4, and rev-vdW-DF2 in 2 if every adsorbate crowds every other), and wrongly in 3 of the 11 that didn't. It was off by 78 K (16%; +58 K) in 18 lowest reported temperatures of growth, against 47 K for guessing, and by 267 K (50%; +255 K) in 8 of decomposition, or 126 K (24%; +37 K) with graphite, against 86 K. Temperatures outside 50 to 650 °C count as those ends, and without graphite 9 of the 15 precursors didn't decompose below 650 °C. Most of the processes that grew the metal burn the ligands of Ru, Rh or Ir, and none confirms the model's growth from a chloride, or of a silicide or an aluminide. The model also missed our pass mark on published processes for Co, Cu, Ni, Pt, W and four nitrides, with no silicide or aluminide among them. They were listed beforehand, but the model was then changed after runs on closely related cycles, and a few weren't calculated. In rev-vdW-DF2 it grew the metal in 13 of 15 that did (7 if every adsorbate crowds every other, and 4 in RPBE), though two of those were only a Cu precursor's own decomposition. The count stayed at 13 until more of nitrogen's steps were added, which made it 14, but that came after these results had been seen, so the gain is no test. It grew the metal in just 2 of 12 more that had been set aside as poorer tests. It grew a conducting nitride in 2 of 10 that did, and only from 450 °C. Of 28 that gave an oxide, another nitride or nothing, it wrongly grew the conductor in 11 (4 with that crowding), and nothing in 14. With O₂ or O₃ as the only co-reactant, all 12 processes of Co, Cu, Ni and W really gave oxides, but it gave the metal in 7. It was off by a mean 122 K (23% of the absolute temperature; +89 K with its sign) in 11 lowest reported temperatures of growth, most of all on the nitrides, against 79 K for guessing their median. In 11 temperatures of decomposition, many only bounds and none on Cu or Ni, it was off by 264 K (51%; +264 K), or 135 K (26%; +84 K) with graphite, against 66 K. Those figures count as 650 °C the 2 that didn't grow below that, and the 7 that didn't decompose (1 with graphite)."], "members": [{"member": "Ni(111)", "note": "None up to 923 K in RPBE. Perhaps lower in rev-vdW-DF2, r²SCAN+rVV10 and optB88-vdW. The precursor's carbon has no sink in the model's main runs, so any that stays shuts the face, and limits the growth by assumption. A lack of deposition by the precursor alone, or a window's upper end, is therefore no sign that it's stable. In the other limit, if its carbon can also become graphite with no barrier, which may be too easy, the precursor alone first goes on depositing at 300 °C in rev-vdW-DF2. Only bare C atoms and chains become graphite, so any other fragments can jam the face, and delay that by over 100 K.", "rev-vdW-DF2": 323.0, "r²SCAN+rVV10": 323.0, "optB88-vdW": 323.0}, {"member": "NiSi(010)", "note": "Perhaps lower in rev-vdW-DF2, r²SCAN+rVV10, optB88-vdW and RPBE. With shared crowding, 348 K. Any metal from the precursor by itself grows at this compound face's rates, though it would soon cover the face, so such growth may be false. As the precursor lands, a ligand already lets go of much of its hold on the metal, so its binding includes that, and its first barriers aren't those of the whole molecule. Whether a search finds such a form is partly chance, and can make similar precursors' binding differ by over 2 eV. The precursor's carbon has no sink in the model's main runs, so any that stays shuts the face, and limits the growth by assumption. A lack of deposition by the precursor alone, or a window's upper end, is therefore no sign that it's stable. In the other limit, if its carbon can also become graphite with no barrier, which may be too easy, the precursor alone first goes on depositing at 175 °C in rev-vdW-DF2. Only bare C atoms and chains become graphite, so any other fragments can jam the face, and delay that by over 100 K. Near or below the simulated amounts of Ni*, DFT's layers rebuild the face or react, so their saturation is unsure, and a real face may go on reacting.", "rev-vdW-DF2": 323.0, "r²SCAN+rVV10": 323.0, "optB88-vdW": 323.0, "RPBE": 323.0}, {"member": "NiSi(111)", "note": "Perhaps lower in rev-vdW-DF2, r²SCAN+rVV10, optB88-vdW and RPBE. Any metal from the precursor by itself grows at this compound face's rates, though it would soon cover the face, so such growth may be false. As the precursor lands, a ligand already lets go of much of its hold on the metal, so its binding includes that, and its first barriers aren't those of the whole molecule. Whether a search finds such a form is partly chance, and can make similar precursors' binding differ by over 2 eV. The precursor's carbon has no sink in the model's main runs, so any that stays shuts the face, and limits the growth by assumption. A lack of deposition by the precursor alone, or a window's upper end, is therefore no sign that it's stable. In the other limit, if its carbon can also become graphite with no barrier, which may be too easy, the precursor alone first goes on depositing at 150 °C in rev-vdW-DF2. Only bare C atoms and chains become graphite, so any other fragments can jam the face, and delay that by over 100 K. Near or below the simulated amounts of N*, DFT's layers rebuild the face or react, so their saturation is unsure, and a real face may go on reacting.", "rev-vdW-DF2": 323.0, "r²SCAN+rVV10": 323.0, "optB88-vdW": 323.0, "RPBE": 323.0}, {"member": "NiSi₂(111)", "note": "Perhaps lower in rev-vdW-DF2, r²SCAN+rVV10, optB88-vdW and RPBE. With shared crowding, 398 K. Any metal from the precursor by itself grows at this compound face's rates, though it would soon cover the face, so such growth may be false. As the precursor lands, a ligand already lets go of much of its hold on the metal, so its binding includes that, and its first barriers aren't those of the whole molecule. Whether a search finds such a form is partly chance, and can make similar precursors' binding differ by over 2 eV. The precursor's carbon has no sink in the model's main runs, so any that stays shuts the face, and limits the growth by assumption. A lack of deposition by the precursor alone, or a window's upper end, is therefore no sign that it's stable. In the other limit, if its carbon can also become graphite with no barrier, which may be too easy, the precursor alone first goes on depositing at 325 °C in rev-vdW-DF2. Only bare C atoms and chains become graphite, so any other fragments can jam the face, and delay that by over 100 K. Near or below the simulated amounts of Ni*, DFT's layers rebuild the face or react, so their saturation is unsure, and a real face may go on reacting.", "rev-vdW-DF2": 323.0, "r²SCAN+rVV10": 323.0, "optB88-vdW": 323.0, "RPBE": 323.0}, {"member": "δ-Ni₂Si(100)", "note": "Perhaps lower in rev-vdW-DF2, r²SCAN+rVV10, optB88-vdW and RPBE. Any metal from the precursor by itself grows at this compound face's rates, though it would soon cover the face, so such growth may be false. As the precursor lands, a ligand already lets go of much of its hold on the metal, so its binding includes that, and its first barriers aren't those of the whole molecule. Whether a search finds such a form is partly chance, and can make similar precursors' binding differ by over 2 eV. The precursor's carbon has no sink in the model's main runs, so any that stays shuts the face, and limits the growth by assumption. A lack of deposition by the precursor alone, or a window's upper end, is therefore no sign that it's stable. In the other limit, if its carbon can also become graphite with no barrier, which may be too easy, the precursor alone first goes on depositing at 50 °C in rev-vdW-DF2. Only bare C atoms and chains become graphite, so any other fragments can jam the face, and delay that by over 100 K. In rev-vdW-DF2 the equations couldn't be integrated at some temperatures up to 400 °C, which count as giving no growth.", "rev-vdW-DF2": 323.0, "r²SCAN+rVV10": 323.0, "optB88-vdW": 323.0, "RPBE": 323.0}], "agreement": {"margin": 25.0, "all methods but RPBE": {"on_each_member's_sign": {"agree": 5, "disagree": 0}, "on_each_pair's_order": {"agree": 0, "disagree": 0, "too_close_to_tell": 10}}, "all methods": {"on_each_member's_sign": {"agree": 5, "disagree": 0}, "on_each_pair's_order": {"agree": 0, "disagree": 0, "too_close_to_tell": 10}}, "r²SCAN+rVV10 against rev-vdW-DF2": {"on_each_member's_sign": {"agree": 5, "disagree": 0}, "on_each_pair's_order": {"agree": 0, "disagree": 0, "too_close_to_tell": 10}, "mean_difference": 0.0, "mean_absolute_difference_as_percent_of_the_mean_size": 0.0, "mean_absolute_difference_in_changes_between_members_as_percent_of_their_mean_size": null}, "optB88-vdW against rev-vdW-DF2": {"on_each_member's_sign": {"agree": 5, "disagree": 0}, "on_each_pair's_order": {"agree": 0, "disagree": 0, "too_close_to_tell": 10}, "mean_difference": 0.0, "mean_absolute_difference_as_percent_of_the_mean_size": 0.0, "mean_absolute_difference_in_changes_between_members_as_percent_of_their_mean_size": null}, "RPBE against rev-vdW-DF2": {"on_each_member's_sign": {"agree": 4, "disagree": 0}, "on_each_pair's_order": {"agree": 0, "disagree": 0, "too_close_to_tell": 6}, "mean_difference": 0.0, "mean_absolute_difference_as_percent_of_the_mean_size": 0.0, "mean_absolute_difference_in_changes_between_members_as_percent_of_their_mean_size": null}}}, {"quantity": "the lowest temperature at which the precursor by itself goes on depositing if its carbon can also become graphite with no barrier, in K", "methods_and_checks": ["Our own mean-field simulations of thermal ALD on one face of the film, every 25 °C from 50 to 650 °C, with rate constants from plane-wave DFT: rev-vdW-DF2's structures and vibrations, and each functional's single points. Doses are 10 Pa of the precursor for 2 s and 100 Pa of each co-reactant for 10 s. optB88-vdW is close kin to rev-vdW-DF2, and RPBE has no dispersion, which can give a molecule a false barrier to landing. The model has only the film's own surface and buries free carbon only where a quantity says so, so it can miss the decomposition that ends a real window. It assumes that by-products never return, so that an uphill cycle can run, that a dose of Si or B limits itself, and that just one layer of a compound film can react in a cycle, and mixes freely. It also assumes that H and a co-reactant's own species don't crowd the precursor's, though in DFT's layers they do. Many windows rest on that, so a note gives rev-vdW-DF2's value with shared crowding where it differs. Each cycle has its own list of steps, whose choice can change a carbon-bearing precursor's growth hundreds of times, and decide whether there is any. A full layer can jam, since a step's products need their whole size in it, which can give a false lack of growth. Growth can be very sensitive to those sizes: making one residue 7% smaller cut one cycle's a hundredfold, and giving fragments that differ only in H their own sizes, in place of one, moved some onsets by over 200 K, in several functionals alike. Growth counts as the film's where it's near its composition, the precursor doesn't go on depositing with its residues, and no one foreign solid stays favoured, with over one atom a nm² of its foreign elements on the face, through all the doses (in unlimited growth, the precursor's) of the last cycle, or of most of the last ones where they swing. One usually is after some dose, so a real film may be impure. Growth doesn't count as self-limited where a longer dose of the precursor, or of a co-reactant with Al or Zn, was found to raise the deposit steeply, to several layers. All four functionals put every checked deposition from a halide, a carbonyl or RuO4 too far uphill, by about half of its enthalpy's mean size, so a lack of growth, or etching, may be false even where they agree. This model missed our pass mark against published processes (70% of each outcome right, and temperatures within 50 K, better than guessing their median and 75% in order). So did an earlier version, whose cases guided its changes. It ran at its own doses, on flat faces, and is fitted to no case, but wasn't built blind to any. Growth counted, self-limited or not, at any temperature that the paper tried, unless one foreign solid stayed favoured. The figures are rev-vdW-DF2's. Its new cases are too few for a pass. Of 6 processes that grew the metal, it grew it in 3, but all of those are just old cases with one more dose. In 6 that grew an oxide or a nitride, it grew no metal, but nothing else either. For 7 precursors, its temperatures of decomposition were a mean 219 K from the published ones (42% of the absolute temperature; +162 K with its sign), or 120 K (23%; +40 K) if their carbon can become graphite, against 85 K for guessing their median. Many of the published ones are only upper bounds, and one is disputed. On the old cases, which are no test of the changes, it grew the metal in 19 of the 24 that did (RPBE in 4, and rev-vdW-DF2 in 2 if every adsorbate crowds every other), and wrongly in 3 of the 11 that didn't. It was off by 78 K (16%; +58 K) in 18 lowest reported temperatures of growth, against 47 K for guessing, and by 267 K (50%; +255 K) in 8 of decomposition, or 126 K (24%; +37 K) with graphite, against 86 K. Temperatures outside 50 to 650 °C count as those ends, and without graphite 9 of the 15 precursors didn't decompose below 650 °C. Most of the processes that grew the metal burn the ligands of Ru, Rh or Ir, and none confirms the model's growth from a chloride, or of a silicide or an aluminide. The model also missed our pass mark on published processes for Co, Cu, Ni, Pt, W and four nitrides, with no silicide or aluminide among them. They were listed beforehand, but the model was then changed after runs on closely related cycles, and a few weren't calculated. In rev-vdW-DF2 it grew the metal in 13 of 15 that did (7 if every adsorbate crowds every other, and 4 in RPBE), though two of those were only a Cu precursor's own decomposition. The count stayed at 13 until more of nitrogen's steps were added, which made it 14, but that came after these results had been seen, so the gain is no test. It grew the metal in just 2 of 12 more that had been set aside as poorer tests. It grew a conducting nitride in 2 of 10 that did, and only from 450 °C. Of 28 that gave an oxide, another nitride or nothing, it wrongly grew the conductor in 11 (4 with that crowding), and nothing in 14. With O₂ or O₃ as the only co-reactant, all 12 processes of Co, Cu, Ni and W really gave oxides, but it gave the metal in 7. It was off by a mean 122 K (23% of the absolute temperature; +89 K with its sign) in 11 lowest reported temperatures of growth, most of all on the nitrides, against 79 K for guessing their median. In 11 temperatures of decomposition, many only bounds and none on Cu or Ni, it was off by 264 K (51%; +264 K), or 135 K (26%; +84 K) with graphite, against 66 K. Those figures count as 650 °C the 2 that didn't grow below that, and the 7 that didn't decompose (1 with graphite)."], "members": [{"member": "Ni(111)", "note": "No temperature can be given in RPBE. The precursor's carbon has no sink in the model's main runs, so any that stays shuts the face, and limits the growth by assumption. A lack of deposition by the precursor alone, or a window's upper end, is therefore no sign that it's stable. In the other limit, if its carbon can also become graphite with no barrier, which may be too easy, the precursor alone first goes on depositing at 300 °C in rev-vdW-DF2. Only bare C atoms and chains become graphite, so any other fragments can jam the face, and delay that by over 100 K.", "rev-vdW-DF2": 573.0, "r²SCAN+rVV10": 573.0, "optB88-vdW": 573.0}, {"member": "NiSi(010)", "note": "Any metal from the precursor by itself grows at this compound face's rates, though it would soon cover the face, so such growth may be false. As the precursor lands, a ligand already lets go of much of its hold on the metal, so its binding includes that, and its first barriers aren't those of the whole molecule. Whether a search finds such a form is partly chance, and can make similar precursors' binding differ by over 2 eV. The precursor's carbon has no sink in the model's main runs, so any that stays shuts the face, and limits the growth by assumption. A lack of deposition by the precursor alone, or a window's upper end, is therefore no sign that it's stable. In the other limit, if its carbon can also become graphite with no barrier, which may be too easy, the precursor alone first goes on depositing at 175 °C in rev-vdW-DF2. Only bare C atoms and chains become graphite, so any other fragments can jam the face, and delay that by over 100 K. Near or below the simulated amounts of Ni*, DFT's layers rebuild the face or react, so their saturation is unsure, and a real face may go on reacting.", "rev-vdW-DF2": 448.0, "r²SCAN+rVV10": 473.0, "optB88-vdW": 448.0, "RPBE": 423.0}, {"member": "NiSi(111)", "note": "With shared crowding, 448 K. Any metal from the precursor by itself grows at this compound face's rates, though it would soon cover the face, so such growth may be false. As the precursor lands, a ligand already lets go of much of its hold on the metal, so its binding includes that, and its first barriers aren't those of the whole molecule. Whether a search finds such a form is partly chance, and can make similar precursors' binding differ by over 2 eV. The precursor's carbon has no sink in the model's main runs, so any that stays shuts the face, and limits the growth by assumption. A lack of deposition by the precursor alone, or a window's upper end, is therefore no sign that it's stable. In the other limit, if its carbon can also become graphite with no barrier, which may be too easy, the precursor alone first goes on depositing at 150 °C in rev-vdW-DF2. Only bare C atoms and chains become graphite, so any other fragments can jam the face, and delay that by over 100 K. Near or below the simulated amounts of N*, DFT's layers rebuild the face or react, so their saturation is unsure, and a real face may go on reacting.", "rev-vdW-DF2": 423.0, "r²SCAN+rVV10": 423.0, "optB88-vdW": 448.0, "RPBE": 523.0}, {"member": "NiSi₂(111)", "note": "With shared crowding, 748 K. Any metal from the precursor by itself grows at this compound face's rates, though it would soon cover the face, so such growth may be false. As the precursor lands, a ligand already lets go of much of its hold on the metal, so its binding includes that, and its first barriers aren't those of the whole molecule. Whether a search finds such a form is partly chance, and can make similar precursors' binding differ by over 2 eV. The precursor's carbon has no sink in the model's main runs, so any that stays shuts the face, and limits the growth by assumption. A lack of deposition by the precursor alone, or a window's upper end, is therefore no sign that it's stable. In the other limit, if its carbon can also become graphite with no barrier, which may be too easy, the precursor alone first goes on depositing at 325 °C in rev-vdW-DF2. Only bare C atoms and chains become graphite, so any other fragments can jam the face, and delay that by over 100 K. Near or below the simulated amounts of Ni*, DFT's layers rebuild the face or react, so their saturation is unsure, and a real face may go on reacting.", "rev-vdW-DF2": 598.0, "r²SCAN+rVV10": 623.0, "optB88-vdW": 573.0, "RPBE": 673.0}, {"member": "δ-Ni₂Si(100)", "note": "Perhaps lower in rev-vdW-DF2, r²SCAN+rVV10, optB88-vdW and RPBE. Any metal from the precursor by itself grows at this compound face's rates, though it would soon cover the face, so such growth may be false. As the precursor lands, a ligand already lets go of much of its hold on the metal, so its binding includes that, and its first barriers aren't those of the whole molecule. Whether a search finds such a form is partly chance, and can make similar precursors' binding differ by over 2 eV. The precursor's carbon has no sink in the model's main runs, so any that stays shuts the face, and limits the growth by assumption. A lack of deposition by the precursor alone, or a window's upper end, is therefore no sign that it's stable. In the other limit, if its carbon can also become graphite with no barrier, which may be too easy, the precursor alone first goes on depositing at 50 °C in rev-vdW-DF2. Only bare C atoms and chains become graphite, so any other fragments can jam the face, and delay that by over 100 K. In rev-vdW-DF2 the equations couldn't be integrated at some temperatures up to 400 °C, which count as giving no growth.", "rev-vdW-DF2": 323.0, "r²SCAN+rVV10": 323.0, "optB88-vdW": 323.0, "RPBE": 323.0}], "agreement": {"margin": 25.0, "all methods but RPBE": {"on_each_member's_sign": {"agree": 5, "disagree": 0}, "on_each_pair's_order": {"agree": 8, "disagree": 0, "too_close_to_tell": 2}}, "all methods": {"on_each_member's_sign": {"agree": 5, "disagree": 0}, "on_each_pair's_order": {"agree": 8, "disagree": 1, "too_close_to_tell": 1}}, "r²SCAN+rVV10 against rev-vdW-DF2": {"on_each_member's_sign": {"agree": 5, "disagree": 0}, "on_each_pair's_order": {"agree": 8, "disagree": 0, "too_close_to_tell": 2}, "mean_difference": 10.0, "mean_absolute_difference_as_percent_of_the_mean_size": 2.1, "mean_absolute_difference_in_changes_between_members_as_percent_of_their_mean_size": 10.7}, "optB88-vdW against rev-vdW-DF2": {"on_each_member's_sign": {"agree": 5, "disagree": 0}, "on_each_pair's_order": {"agree": 8, "disagree": 0, "too_close_to_tell": 2}, "mean_difference": 0.0, "mean_absolute_difference_as_percent_of_the_mean_size": 2.1, "mean_absolute_difference_in_changes_between_members_as_percent_of_their_mean_size": 14.3}, "RPBE against rev-vdW-DF2": {"on_each_member's_sign": {"agree": 4, "disagree": 0}, "on_each_pair's_order": {"agree": 5, "disagree": 0, "too_close_to_tell": 1}, "mean_difference": 37.5, "mean_absolute_difference_as_percent_of_the_mean_size": 11.2, "mean_absolute_difference_in_changes_between_members_as_percent_of_their_mean_size": 52.9}}}, {"quantity": "the width of the film's window of self-limited growth up to 400 °C, in K (25 for each temperature in it)", "methods_and_checks": ["Our own mean-field simulations of thermal ALD on one face of the film, every 25 °C from 50 to 650 °C, with rate constants from plane-wave DFT: rev-vdW-DF2's structures and vibrations, and each functional's single points. Doses are 10 Pa of the precursor for 2 s and 100 Pa of each co-reactant for 10 s. optB88-vdW is close kin to rev-vdW-DF2, and RPBE has no dispersion, which can give a molecule a false barrier to landing. The model has only the film's own surface and buries free carbon only where a quantity says so, so it can miss the decomposition that ends a real window. It assumes that by-products never return, so that an uphill cycle can run, that a dose of Si or B limits itself, and that just one layer of a compound film can react in a cycle, and mixes freely. It also assumes that H and a co-reactant's own species don't crowd the precursor's, though in DFT's layers they do. Many windows rest on that, so a note gives rev-vdW-DF2's value with shared crowding where it differs. Each cycle has its own list of steps, whose choice can change a carbon-bearing precursor's growth hundreds of times, and decide whether there is any. A full layer can jam, since a step's products need their whole size in it, which can give a false lack of growth. Growth can be very sensitive to those sizes: making one residue 7% smaller cut one cycle's a hundredfold, and giving fragments that differ only in H their own sizes, in place of one, moved some onsets by over 200 K, in several functionals alike. Growth counts as the film's where it's near its composition, the precursor doesn't go on depositing with its residues, and no one foreign solid stays favoured, with over one atom a nm² of its foreign elements on the face, through all the doses (in unlimited growth, the precursor's) of the last cycle, or of most of the last ones where they swing. One usually is after some dose, so a real film may be impure. Growth doesn't count as self-limited where a longer dose of the precursor, or of a co-reactant with Al or Zn, was found to raise the deposit steeply, to several layers. All four functionals put every checked deposition from a halide, a carbonyl or RuO4 too far uphill, by about half of its enthalpy's mean size, so a lack of growth, or etching, may be false even where they agree. This model missed our pass mark against published processes (70% of each outcome right, and temperatures within 50 K, better than guessing their median and 75% in order). So did an earlier version, whose cases guided its changes. It ran at its own doses, on flat faces, and is fitted to no case, but wasn't built blind to any. Growth counted, self-limited or not, at any temperature that the paper tried, unless one foreign solid stayed favoured. The figures are rev-vdW-DF2's. Its new cases are too few for a pass. Of 6 processes that grew the metal, it grew it in 3, but all of those are just old cases with one more dose. In 6 that grew an oxide or a nitride, it grew no metal, but nothing else either. For 7 precursors, its temperatures of decomposition were a mean 219 K from the published ones (42% of the absolute temperature; +162 K with its sign), or 120 K (23%; +40 K) if their carbon can become graphite, against 85 K for guessing their median. Many of the published ones are only upper bounds, and one is disputed. On the old cases, which are no test of the changes, it grew the metal in 19 of the 24 that did (RPBE in 4, and rev-vdW-DF2 in 2 if every adsorbate crowds every other), and wrongly in 3 of the 11 that didn't. It was off by 78 K (16%; +58 K) in 18 lowest reported temperatures of growth, against 47 K for guessing, and by 267 K (50%; +255 K) in 8 of decomposition, or 126 K (24%; +37 K) with graphite, against 86 K. Temperatures outside 50 to 650 °C count as those ends, and without graphite 9 of the 15 precursors didn't decompose below 650 °C. Most of the processes that grew the metal burn the ligands of Ru, Rh or Ir, and none confirms the model's growth from a chloride, or of a silicide or an aluminide. The model also missed our pass mark on published processes for Co, Cu, Ni, Pt, W and four nitrides, with no silicide or aluminide among them. They were listed beforehand, but the model was then changed after runs on closely related cycles, and a few weren't calculated. In rev-vdW-DF2 it grew the metal in 13 of 15 that did (7 if every adsorbate crowds every other, and 4 in RPBE), though two of those were only a Cu precursor's own decomposition. The count stayed at 13 until more of nitrogen's steps were added, which made it 14, but that came after these results had been seen, so the gain is no test. It grew the metal in just 2 of 12 more that had been set aside as poorer tests. It grew a conducting nitride in 2 of 10 that did, and only from 450 °C. Of 28 that gave an oxide, another nitride or nothing, it wrongly grew the conductor in 11 (4 with that crowding), and nothing in 14. With O₂ or O₃ as the only co-reactant, all 12 processes of Co, Cu, Ni and W really gave oxides, but it gave the metal in 7. It was off by a mean 122 K (23% of the absolute temperature; +89 K with its sign) in 11 lowest reported temperatures of growth, most of all on the nitrides, against 79 K for guessing their median. In 11 temperatures of decomposition, many only bounds and none on Cu or Ni, it was off by 264 K (51%; +264 K), or 135 K (26%; +84 K) with graphite, against 66 K. Those figures count as 650 °C the 2 that didn't grow below that, and the 7 that didn't decompose (1 with graphite)."], "members": [{"member": "Ni(111)", "note": "The precursor's carbon has no sink in the model's main runs, so any that stays shuts the face, and limits the growth by assumption. A lack of deposition by the precursor alone, or a window's upper end, is therefore no sign that it's stable. In the other limit, if its carbon can also become graphite with no barrier, which may be too easy, the precursor alone first goes on depositing at 300 °C in rev-vdW-DF2. Only bare C atoms and chains become graphite, so any other fragments can jam the face, and delay that by over 100 K.", "rev-vdW-DF2": 0.0, "r²SCAN+rVV10": 0.0, "optB88-vdW": 0.0, "RPBE": 0.0}, {"member": "NiSi(010)", "note": "Any metal from the precursor by itself grows at this compound face's rates, though it would soon cover the face, so such growth may be false. As the precursor lands, a ligand already lets go of much of its hold on the metal, so its binding includes that, and its first barriers aren't those of the whole molecule. Whether a search finds such a form is partly chance, and can make similar precursors' binding differ by over 2 eV. The precursor's carbon has no sink in the model's main runs, so any that stays shuts the face, and limits the growth by assumption. A lack of deposition by the precursor alone, or a window's upper end, is therefore no sign that it's stable. In the other limit, if its carbon can also become graphite with no barrier, which may be too easy, the precursor alone first goes on depositing at 175 °C in rev-vdW-DF2. Only bare C atoms and chains become graphite, so any other fragments can jam the face, and delay that by over 100 K. Growth counts as self-limited at 225 °C in optB88-vdW, though it's unlimited at a lower temperature. Only thresholds tell the two apart, so it may still rise in step with the dose. At 100 °C in optB88-vdW the cycles don't settle, but swing, and their mean is given. Such swings need the model's uniform layer, and may not be real. In rev-vdW-DF2 at 200 to 250 and 350 to 375 °C a dose converts or removes nearly all of the main solid in the one layer within reach, so with a deeper reach it might go on. Near or below the simulated amounts of Ni*, DFT's layers rebuild the face or react, so their saturation is unsure, and a real face may go on reacting.", "rev-vdW-DF2": 0.0, "r²SCAN+rVV10": 0.0, "optB88-vdW": 0.0, "RPBE": 0.0}, {"member": "NiSi(111)", "note": "Any metal from the precursor by itself grows at this compound face's rates, though it would soon cover the face, so such growth may be false. As the precursor lands, a ligand already lets go of much of its hold on the metal, so its binding includes that, and its first barriers aren't those of the whole molecule. Whether a search finds such a form is partly chance, and can make similar precursors' binding differ by over 2 eV. The precursor's carbon has no sink in the model's main runs, so any that stays shuts the face, and limits the growth by assumption. A lack of deposition by the precursor alone, or a window's upper end, is therefore no sign that it's stable. In the other limit, if its carbon can also become graphite with no barrier, which may be too easy, the precursor alone first goes on depositing at 150 °C in rev-vdW-DF2. Only bare C atoms and chains become graphite, so any other fragments can jam the face, and delay that by over 100 K. At 150 °C in rev-vdW-DF2; 200 °C in r²SCAN+rVV10; 175 °C in optB88-vdW the cycles don't settle, but swing, and their mean is given. Such swings need the model's uniform layer, and may not be real. In rev-vdW-DF2 at 350 to 400 °C a dose converts or removes nearly all of the main solid in the one layer within reach, so with a deeper reach it might go on. Near or below the simulated amounts of N*, DFT's layers rebuild the face or react, so their saturation is unsure, and a real face may go on reacting.", "rev-vdW-DF2": 0.0, "r²SCAN+rVV10": 0.0, "optB88-vdW": 0.0, "RPBE": 0.0}, {"member": "NiSi₂(111)", "note": "Any metal from the precursor by itself grows at this compound face's rates, though it would soon cover the face, so such growth may be false. As the precursor lands, a ligand already lets go of much of its hold on the metal, so its binding includes that, and its first barriers aren't those of the whole molecule. Whether a search finds such a form is partly chance, and can make similar precursors' binding differ by over 2 eV. The precursor's carbon has no sink in the model's main runs, so any that stays shuts the face, and limits the growth by assumption. A lack of deposition by the precursor alone, or a window's upper end, is therefore no sign that it's stable. In the other limit, if its carbon can also become graphite with no barrier, which may be too easy, the precursor alone first goes on depositing at 325 °C in rev-vdW-DF2. Only bare C atoms and chains become graphite, so any other fragments can jam the face, and delay that by over 100 K. In rev-vdW-DF2 at 400 °C a dose converts or removes nearly all of the main solid in the one layer within reach, so with a deeper reach it might go on. Near or below the simulated amounts of Ni*, DFT's layers rebuild the face or react, so their saturation is unsure, and a real face may go on reacting.", "rev-vdW-DF2": 0.0, "r²SCAN+rVV10": 0.0, "optB88-vdW": 0.0, "RPBE": 0.0}, {"member": "δ-Ni₂Si(100)", "note": "Any metal from the precursor by itself grows at this compound face's rates, though it would soon cover the face, so such growth may be false. As the precursor lands, a ligand already lets go of much of its hold on the metal, so its binding includes that, and its first barriers aren't those of the whole molecule. Whether a search finds such a form is partly chance, and can make similar precursors' binding differ by over 2 eV. The precursor's carbon has no sink in the model's main runs, so any that stays shuts the face, and limits the growth by assumption. A lack of deposition by the precursor alone, or a window's upper end, is therefore no sign that it's stable. In the other limit, if its carbon can also become graphite with no barrier, which may be too easy, the precursor alone first goes on depositing at 50 °C in rev-vdW-DF2. Only bare C atoms and chains become graphite, so any other fragments can jam the face, and delay that by over 100 K. In rev-vdW-DF2 the equations couldn't be integrated at some temperatures up to 400 °C, which count as giving no growth. In rev-vdW-DF2 at 125 to 150 °C a dose converts or removes nearly all of the main solid in the one layer within reach, so with a deeper reach it might go on. Near or below the simulated amounts of Si*, DFT's layers rebuild the face or react, so their saturation is unsure, and a real face may go on reacting.", "rev-vdW-DF2": 0.0, "r²SCAN+rVV10": 0.0, "optB88-vdW": 0.0, "RPBE": 0.0}], "agreement": {"margin": 25.0, "all methods but RPBE": {"on_each_member's_sign": {"agree": 0, "disagree": 0, "too_close_to_tell": 5}, "on_each_pair's_order": {"agree": 0, "disagree": 0, "too_close_to_tell": 10}}, "all methods": {"on_each_member's_sign": {"agree": 0, "disagree": 0, "too_close_to_tell": 5}, "on_each_pair's_order": {"agree": 0, "disagree": 0, "too_close_to_tell": 10}}, "r²SCAN+rVV10 against rev-vdW-DF2": {"on_each_member's_sign": {"agree": 0, "disagree": 0, "too_close_to_tell": 5}, "on_each_pair's_order": {"agree": 0, "disagree": 0, "too_close_to_tell": 10}, "mean_difference": 0.0, "mean_absolute_difference_as_percent_of_the_mean_size": null, "mean_absolute_difference_in_changes_between_members_as_percent_of_their_mean_size": null}, "optB88-vdW against rev-vdW-DF2": {"on_each_member's_sign": {"agree": 0, "disagree": 0, "too_close_to_tell": 5}, "on_each_pair's_order": {"agree": 0, "disagree": 0, "too_close_to_tell": 10}, "mean_difference": 0.0, "mean_absolute_difference_as_percent_of_the_mean_size": null, "mean_absolute_difference_in_changes_between_members_as_percent_of_their_mean_size": null}, "RPBE against rev-vdW-DF2": {"on_each_member's_sign": {"agree": 0, "disagree": 0, "too_close_to_tell": 5}, "on_each_pair's_order": {"agree": 0, "disagree": 0, "too_close_to_tell": 10}, "mean_difference": 0.0, "mean_absolute_difference_as_percent_of_the_mean_size": null, "mean_absolute_difference_in_changes_between_members_as_percent_of_their_mean_size": null}}}]}